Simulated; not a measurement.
{"material": "I4/mmm Th₂N₂Te(101) on P4₂/mnm SnO₂(110)", "family": "junctions of semiconductors and insulators", "design": {"substrate": "SnO2", "film": "Th2N2Te", "fit": 1}, "method": "One abrupt interface between two stoichiometric slabs in vacuum, at 0 K, with the film strained to the substrate. Indices are on the axes of each space group's standard setting. Each crystal was relaxed beforehand in r²SCAN+rVV10 in VASP. The learned potential PET-MAD ranked its faces and endings, and with D3 chose the arrangement, and but for magnetic metals and some other magnets set the film's thinning and inner displacements and each slab's far face, which DFT holds as they are. r²SCAN+rVV10 in our DFT code (PAW, 480 eV, dipole correction) relaxed up to 6 Å on each side of the interface, and the same atoms of each slab alone, for up to three pairs of endings. The values are those of the pair with the highest work of separation less the cost of its two cuts, which is the potential's less what the bare slabs gain in DFT. Band edges are those of the unstrained bulk crystals in HSE06, plus any spin–orbit shift from r²SCAN in VASP, lined up by the atoms' potentials in each slab's middle, and followed to the interface along any field there.", "check_against_measurements": {"summary": "The valence offsets were compared with published measurements on 103 pairs, whatever face was measured, and the conduction offsets on 40, many of them derived from measured gaps. They were 0.91 and 0.93 eV off (root mean square). Half of the valence offsets were within 0.38 eV, but 19 missed by over 1 eV, and the worst by 3.9 eV. Sorted afterwards, those with a face that is said to be made neutral by a partly filled plane, or with a warning of a field, did no better than predicting no change, and those with a gap of over 6 eV were about 1.2 eV off. The work and the dipole are unchecked. About a fifth of the library was added after this comparison: most of its magnets, ordered alloys and semimetals, every crystal of over 24 atoms, and those with Pr, Nd or a noble gas.", "properties": {"valence offset": {"bar": "missed, with a mean error in a change of 0.92 eV, against a bar of 0.35 and 1.76 for predicting no change", "least_change_taken_as_resolved": "0.95 eV"}, "conduction offset": {"bar": "missed, with a mean error in a change of 0.70 eV, against a bar of 0.35 and 1.42 for predicting no change", "least_change_taken_as_resolved": "0.95 eV"}}}, "known_limit": "Our DFT code often warns that a k-mesh, which is shifted off Γ, lacks the crystal's symmetry. For 107 bulk crystals with that warning, the HSE06 gaps were within 0.1 eV of VASP's. Its effect on the slabs is untested.", "warnings": ["Nothing tests how far the two crystals would react in time, or whether this interface could be grown. Other faces, endings or oxygen contents can give very different values."], "caution": "Some of these results are doubtful; see the notes after them.", "substrate": {"formula": "SnO2", "space_group": "P4_2/mnm", "lattice_lengths_A": [4.752, 4.752, 3.205], "face": "(110)", "cells_in_the_ending": 1, "outer_planes_before_relaxing": "O, Sn₂O₂ at 1.3 Å, O at 2.6 Å", "on_the_relaxed_bare_face": "each element's outermost atom lies at a depth of 0.0 Å for O and 1.2 Å for Sn", "hse06_gap_eV": 2.85, "r2scan_rvv10_gap_without_spin_orbit_coupling_eV": 1.75, "spin_orbit_coupling_included": true, "bare_ionisation_energy_eV": 9.12, "bare_electron_affinity_eV": 6.27}, "film": {"formula": "Th2N2Te", "space_group": "I4/mmm", "lattice_lengths_A": [4.096, 4.096, 13.086], "face": "(101)", "cells_in_the_ending": 1, "outer_planes_before_relaxing": "Th, N at 0.3 Å, Te at 1.3 Å, N at 2.3 Å", "on_the_relaxed_bare_face": "each element's outermost atom lies at a depth of 0.0 Å for Th, 0.1 Å for N and 1.1 Å for Te", "note": "The lattice lengths are the unstrained crystal's, and the bare levels the strained film's.", "hse06_gap_eV": 2.05, "r2scan_rvv10_gap_without_spin_orbit_coupling_eV": 1.98, "spin_orbit_coupling_included": true, "bare_ionisation_energy_eV": 3.32, "bare_electron_affinity_eV": 1.27}, "fit": "3 cells of Th₂N₂Te(101) on 4 of SnO₂(110), with [13-1] along [1-12], in 86.1 Å² and 219 atoms; the film is strained by +4.3% and −2.0% in the plane and +0.3% along its normal", "values": {"valence_offset_eV": 3.35, "conduction_offset_eV": 2.54, "work_of_separation_J_per_m2": 1.33, "shortest_distance_across_A": 2.05, "interface_dipole_eV": -2.46, "alignment": "a broken gap (type III), with the lower conduction edge in SnO₂ and the higher valence edge in Th₂N₂Te"}, "standard_errors": {"valence_offset_eV": 0.2, "conduction_offset_eV": 0.2, "interface_dipole_eV": 0.2}, "definitions": {"valence_offset_eV": "The film's valence edge less the substrate's.", "conduction_offset_eV": "The film's conduction edge less the substrate's.", "work_of_separation_J_per_m2": "The energy to part the interface into two relaxed slabs, with the film still strained.", "shortest_distance_across_A": "The shortest distance between an atom of the substrate and one of the film.", "interface_dipole_eV": "How far joining raises the film's levels against the substrate's, from where a common vacuum level puts them.", "standard_errors": "Rough allowances for tied endings, a field in a slab, charge in r²SCAN's bands or a semimetal's gap on the k-mesh. They aren't statistical, and leave out the method's own error."}, "search": ["the learned potential PET-MAD, with D3's dispersion, relaxed 32 placings, and has a work of separation of 1.63 J/m² for this one", "SnO₂ ends, before relaxing and in one cell of its face, in O, Sn₂O₂ at 1.3 Å, O at 2.6 Å", "Th₂N₂Te ends, before relaxing and in one cell of its face, in Th, N at 0.3 Å, Te at 1.3 Å, N at 2.3 Å"], "other_endings": [], "bonding": "shortest distance across 2.05 Å (N–Sn, the film's atom first); contacts within 1.17 times their covalent radii and 0.7 Å of both atoms' shortest: N–Sn 1.2 per nm² at 2.05 Å, Th–O 5.8 per nm² at 2.38–2.74 Å", "structure": {"cell_A": [[6.41, 6.72, 0.0], [-6.41, 6.72, 0.0], [0.0, 0.0, 53.76]], "symbols": "O Sn Sn O O O O Sn Sn O O O O Sn Sn O O O O Sn Sn O O O O Sn Sn O O O O Sn Sn O O O O Sn Sn O O O O Sn Sn O O O O Sn Sn O O O O Sn Sn O O O O Sn Sn O O O O Sn Sn O O O O Sn Sn O O O O Sn Sn O O O O Sn Sn O O O O Sn Sn O O O O Sn Sn O O O O Sn Sn O O O O Sn Sn O O O O Sn Sn O O O O Sn Sn O O O O Sn Sn O O O O Sn Sn O O O O Sn Sn O O O Th N Te N Th Th N Te N Th Th N Te N Th Th N Te N Th Th N Te N Th Th N Te N Th Th N Te N Th Th N Te N Th Th N Te N Th Th N Te N Th Th N Te N Th Th N Te N Th Th N Te N Th Th N Te N Th Th N Te N Th", "substrate_atoms": 144, "positions_from_the_learned_potential_A": [[3.2, 6.72, 7.33], [-3.21, 10.08, 8.76], [4.81, 6.72, 8.49], [-1.6, 8.83, 8.5], [-1.6, 11.32, 8.5], [3.21, 6.72, 9.94], [-3.21, 10.08, 10.76], [-3.2, 6.72, 11.99], [-1.6, 10.08, 12.08], [4.81, 5.4, 12.04], [-1.6, 8.03, 12.03], [3.2, 3.36, 13.33], [-3.2, 6.72, 14.08], [3.2, 3.36, 15.39], [-1.6, 6.72, 15.39], [-1.6, 8.77, 15.39], [-1.6, 11.39, 15.39], [-3.2, 6.72, 16.69], [3.2, 3.36, 17.44], [-3.2, 6.72, 18.75], [-1.6, 10.08, 18.75], [4.81, 5.41, 18.75], [-1.6, 8.03, 18.75], [3.2, 3.36, 20.05], [-3.2, 6.72, 20.8], [-3.2, 10.08, 22.08], [-1.55, 6.72, 22.13], [-1.61, 8.78, 22.17], [-1.6, 11.4, 22.16], [-3.21, 6.71, 23.41], [3.21, 3.39, 24.19], [-3.21, 6.81, 25.38], [-1.62, 10.09, 25.53], [4.85, 5.5, 25.67], [-1.61, 8.04, 25.8], [3.15, 3.44, 26.8], [-0.0, 6.72, 7.33], [-0.0, 3.36, 8.76], [1.6, 6.72, 8.49], [1.6, 2.11, 8.5], [1.6, 4.6, 8.5], [0.0, 6.72, 9.94], [-0.0, 3.36, 10.76], [-0.0, 13.44, 11.99], [1.6, 3.36, 12.08], [1.6, 5.4, 12.04], [-4.81, 8.03, 12.03], [0.0, 3.36, 13.33], [0.0, 0.0, 14.08], [0.0, 3.36, 15.39], [-4.81, 6.72, 15.39], [1.6, 2.05, 15.39], [1.6, 4.67, 15.39], [0.0, 0.0, 16.69], [0.0, 3.36, 17.44], [0.0, 0.0, 18.75], [1.6, 3.36, 18.75], [1.6, 5.41, 18.75], [-4.81, 8.03, 18.75], [0.0, 3.36, 20.05], [0.0, 0.0, 20.8], [-0.0, 3.37, 22.07], [-4.79, 6.72, 22.02], [1.61, 2.05, 22.17], [1.62, 4.66, 22.15], [-0.0, 0.01, 23.34], [-0.0, 3.39, 24.14], [0.0, 0.05, 25.28], [1.58, 3.41, 25.45], [1.74, 5.52, 25.99], [-4.83, 8.04, 25.59], [0.01, 3.57, 26.75], [6.41, 6.72, 7.33], [-0.0, 10.08, 8.76], [-4.81, 6.72, 8.49], [1.6, 8.83, 8.5], [1.6, 11.32, 8.5], [0.0, 13.44, 9.94], [-0.0, 10.08, 10.76], [-0.0, 6.72, 11.99], [1.6, 10.08, 12.08], [-4.81, 5.4, 12.04], [1.6, 8.03, 12.03], [-0.0, 10.08, 13.33], [0.0, 6.72, 14.08], [0.0, 10.08, 15.39], [1.6, 6.72, 15.39], [1.6, 8.77, 15.39], [1.6, 11.39, 15.39], [0.0, 6.72, 16.69], [0.0, 10.08, 17.44], [0.0, 6.72, 18.75], [1.6, 10.08, 18.75], [-4.81, 5.41, 18.75], [1.6, 8.03, 18.75], [0.0, 10.08, 20.05], [0.0, 6.72, 20.8], [-0.0, 10.08, 22.11], [1.55, 6.72, 22.14], [1.61, 8.78, 22.18], [1.6, 11.39, 22.16], [-0.0, 6.7, 23.48], [0.0, 10.12, 24.22], [-0.0, 6.79, 26.39], [1.62, 10.09, 25.53], [-4.84, 5.49, 25.66], [1.61, 8.04, 25.8], [-0.0, 10.15, 26.83], [-3.21, 6.72, 7.33], [3.2, 10.08, 8.76], [-1.6, 6.72, 8.49], [-1.6, 2.11, 8.5], [-1.6, 4.6, 8.5], [-3.2, 6.72, 9.94], [3.2, 10.08, 10.76], [3.2, 6.72, 11.99], [-1.6, 3.36, 12.08], [-1.6, 5.4, 12.04], [4.81, 8.03, 12.03], [-3.2, 3.36, 13.33], [3.2, 6.72, 14.08], [3.2, 10.08, 15.39], [4.81, 6.72, 15.39], [-1.6, 2.05, 15.39], [-1.6, 4.67, 15.39], [3.2, 6.72, 16.69], [3.2, 10.08, 17.44], [3.2, 6.72, 18.75], [-1.6, 3.36, 18.75], [-1.6, 5.41, 18.75], [4.81, 8.03, 18.75], [3.2, 10.08, 20.05], [3.2, 6.72, 20.8], [3.2, 10.08, 22.08], [4.79, 6.72, 22.02], [-1.61, 2.05, 22.17], [-1.62, 4.66, 22.15], [3.21, 6.71, 23.42], [-3.2, 3.38, 24.19], [3.21, 6.81, 25.39], [-1.57, 3.41, 25.46], [-1.74, 5.52, 25.99], [4.84, 8.04, 25.6], [-3.15, 3.43, 26.8], [-0.03, 2.6, 46.43], [-4.3, 8.45, 46.32], [-0.01, 11.81, 45.47], [-0.03, 1.91, 44.4], [-4.3, 7.55, 44.21], [2.1, 10.22, 42.67], [2.11, 2.42, 42.45], [-0.03, 12.71, 41.48], [2.1, 9.63, 40.49], [-4.3, 8.63, 40.17], [-4.31, 4.56, 38.86], [-0.03, 10.27, 38.54], [-0.03, 0.46, 37.55], [2.1, 10.83, 36.57], [-0.03, 9.83, 36.25], [-4.31, 5.76, 34.94], [-0.03, 11.47, 34.62], [-0.03, 1.66, 33.63], [-4.28, 5.29, 32.68], [-0.04, 10.93, 32.38], [-4.27, 6.79, 30.81], [-0.04, 12.49, 30.69], [-0.04, 2.68, 30.0], [-4.28, 5.92, 28.71], [-0.04, 11.7, 28.55], [-2.17, 9.32, 46.43], [-0.03, 8.45, 46.32], [-2.15, 5.09, 45.47], [-2.16, 8.63, 44.4], [-0.03, 7.55, 44.21], [-0.04, 3.5, 42.67], [-0.03, 9.14, 42.45], [-2.17, 5.99, 41.48], [-0.03, 2.91, 40.49], [-0.03, 8.63, 40.17], [-0.03, 4.56, 38.86], [-2.17, 3.55, 38.54], [-2.17, 7.19, 37.55], [-0.03, 4.11, 36.57], [-2.16, 3.11, 36.25], [-0.03, 5.76, 34.94], [-2.17, 4.75, 34.62], [-2.17, 8.38, 33.63], [-0.03, 5.3, 32.68], [-2.15, 4.21, 32.38], [-0.03, 6.78, 30.76], [-2.11, 5.72, 30.62], [-2.12, 9.38, 30.01], [-0.01, 6.21, 28.37], [-2.27, 4.84, 28.48], [2.11, 9.32, 46.43], [4.24, 8.45, 46.32], [2.12, 5.09, 45.47], [2.11, 8.63, 44.4], [4.24, 7.55, 44.21], [-2.17, 10.22, 42.67], [-2.17, 2.42, 42.45], [2.11, 5.99, 41.48], [-2.17, 9.63, 40.49], [4.25, 8.63, 40.17], [4.24, 4.56, 38.86], [2.11, 3.55, 38.54], [2.11, 7.19, 37.55], [-2.17, 10.83, 36.57], [2.11, 3.11, 36.25], [4.24, 5.76, 34.94], [2.11, 4.75, 34.62], [2.11, 8.38, 33.63], [4.21, 5.29, 32.68], [2.08, 4.21, 32.38], [4.19, 6.78, 30.81], [2.04, 5.71, 30.62], [2.05, 9.39, 30.01], [4.21, 5.92, 28.7], [2.2, 4.82, 28.48]], "relaxed_positions_A": [[3.2, 6.72, 7.33], [-3.21, 10.08, 8.76], [4.81, 6.72, 8.49], [-1.6, 8.83, 8.5], [-1.6, 11.32, 8.5], [3.21, 6.72, 9.94], [-3.21, 10.08, 10.76], [-3.2, 6.72, 11.99], [-1.6, 10.08, 12.08], [4.81, 5.4, 12.04], [-1.6, 8.03, 12.03], [3.2, 3.36, 13.33], [-3.2, 6.72, 14.08], [3.2, 3.36, 15.39], [-1.6, 6.72, 15.39], [-1.6, 8.77, 15.39], [-1.6, 11.39, 15.39], [-3.2, 6.72, 16.69], [3.2, 3.36, 17.44], [-3.2, 6.72, 18.75], [-1.6, 10.08, 18.75], [4.81, 5.41, 18.75], [-1.6, 8.03, 18.75], [3.2, 3.36, 20.05], [-3.2, 6.72, 20.8], [-3.2, 10.08, 22.11], [-1.55, 6.72, 22.16], [-1.61, 8.78, 22.13], [-1.6, 11.39, 22.13], [-3.2, 6.72, 23.43], [3.21, 3.37, 24.18], [-3.21, 6.76, 25.42], [-1.62, 10.07, 25.55], [4.84, 5.46, 25.62], [-1.61, 8.01, 25.78], [3.15, 3.43, 26.79], [-0.0, 6.72, 7.33], [-0.0, 3.36, 8.76], [1.6, 6.72, 8.49], [1.6, 2.11, 8.5], [1.6, 4.6, 8.5], [0.0, 6.72, 9.94], [-0.0, 3.36, 10.76], [-0.0, 13.44, 11.99], [1.6, 3.36, 12.08], [1.6, 5.4, 12.04], [-4.81, 8.03, 12.03], [0.0, 3.36, 13.33], [0.0, 0.0, 14.08], [0.0, 3.36, 15.39], [-4.81, 6.72, 15.39], [1.6, 2.05, 15.39], [1.6, 4.67, 15.39], [0.0, 0.0, 16.69], [0.0, 3.36, 17.44], [0.0, 0.0, 18.75], [1.6, 3.36, 18.75], [1.6, 5.41, 18.75], [-4.81, 8.03, 18.75], [0.0, 3.36, 20.05], [0.0, 0.0, 20.8], [-0.0, 3.37, 22.09], [-4.79, 6.72, 22.05], [1.6, 2.05, 22.13], [1.62, 4.66, 22.11], [-0.0, 0.01, 23.35], [-0.0, 3.38, 24.13], [0.0, 0.04, 25.31], [1.57, 3.38, 25.47], [1.67, 5.49, 25.9], [-4.82, 8.03, 25.56], [0.0, 3.48, 26.74], [6.41, 6.72, 7.33], [-0.0, 10.08, 8.76], [-4.81, 6.72, 8.49], [1.6, 8.83, 8.5], [1.6, 11.32, 8.5], [0.0, 13.44, 9.94], [-0.0, 10.08, 10.76], [-0.0, 6.72, 11.99], [1.6, 10.08, 12.08], [-4.81, 5.4, 12.04], [1.6, 8.03, 12.03], [0.0, 10.08, 13.33], [0.0, 6.72, 14.08], [0.0, 10.08, 15.39], [1.6, 6.72, 15.39], [1.6, 8.77, 15.39], [1.6, 11.39, 15.39], [0.0, 6.72, 16.69], [0.0, 10.08, 17.44], [0.0, 6.72, 18.75], [1.6, 10.08, 18.75], [-4.81, 5.41, 18.75], [1.6, 8.03, 18.75], [0.0, 10.08, 20.05], [0.0, 6.72, 20.8], [-0.0, 10.07, 22.13], [1.55, 6.72, 22.16], [1.61, 8.78, 22.13], [1.6, 11.39, 22.13], [-0.0, 6.69, 23.47], [-0.0, 10.09, 24.21], [-0.01, 6.79, 26.4], [1.62, 10.07, 25.55], [-4.84, 5.46, 25.6], [1.61, 8.01, 25.78], [-0.0, 10.11, 26.82], [-3.21, 6.72, 7.33], [3.2, 10.08, 8.76], [-1.6, 6.72, 8.49], [-1.6, 2.11, 8.5], [-1.6, 4.6, 8.5], [-3.2, 6.72, 9.94], [3.2, 10.08, 10.76], [3.2, 6.72, 11.99], [-1.6, 3.36, 12.08], [-1.6, 5.4, 12.04], [4.81, 8.03, 12.03], [-3.2, 3.36, 13.33], [3.2, 6.72, 14.08], [3.2, 10.08, 15.39], [4.81, 6.72, 15.39], [-1.6, 2.05, 15.39], [-1.6, 4.67, 15.39], [3.2, 6.72, 16.69], [3.2, 10.08, 17.44], [3.2, 6.72, 18.75], [-1.6, 3.36, 18.75], [-1.6, 5.41, 18.75], [4.81, 8.03, 18.75], [3.2, 10.08, 20.05], [3.2, 6.72, 20.8], [3.2, 10.08, 22.11], [4.79, 6.72, 22.05], [-1.61, 2.05, 22.13], [-1.62, 4.66, 22.11], [3.21, 6.71, 23.44], [-3.2, 3.37, 24.18], [3.21, 6.76, 25.44], [-1.57, 3.38, 25.47], [-1.68, 5.49, 25.9], [4.82, 8.03, 25.57], [-3.15, 3.43, 26.79], [-0.03, 2.6, 46.41], [-4.3, 8.46, 46.3], [-0.01, 11.82, 45.45], [-0.03, 1.92, 44.38], [-4.3, 7.56, 44.19], [2.1, 10.22, 42.65], [2.11, 2.43, 42.42], [-0.03, 12.71, 41.45], [2.11, 9.64, 40.47], [-4.3, 8.64, 40.15], [-4.3, 4.57, 38.84], [-0.03, 10.28, 38.52], [-0.03, 0.47, 37.53], [2.11, 10.84, 36.55], [-0.02, 9.84, 36.23], [-4.3, 5.76, 34.92], [-0.03, 11.48, 34.6], [-0.03, 1.67, 33.61], [-4.28, 5.31, 32.63], [-0.03, 10.94, 32.35], [-4.26, 6.82, 30.82], [-0.03, 12.54, 30.66], [-0.03, 2.7, 29.95], [-4.25, 5.95, 28.66], [-0.03, 11.74, 28.55], [-2.16, 9.32, 46.41], [-0.03, 8.46, 46.3], [-2.15, 5.1, 45.45], [-2.16, 8.64, 44.38], [-0.03, 7.56, 44.19], [-0.03, 3.5, 42.65], [-0.03, 9.15, 42.42], [-2.16, 5.99, 41.45], [-0.03, 2.92, 40.47], [-0.02, 8.64, 40.15], [-0.03, 4.57, 38.84], [-2.16, 3.56, 38.52], [-2.16, 7.19, 37.53], [-0.03, 4.12, 36.55], [-2.16, 3.12, 36.23], [-0.03, 5.76, 34.92], [-2.16, 4.76, 34.6], [-2.16, 8.39, 33.61], [-0.03, 5.31, 32.63], [-2.16, 4.2, 32.36], [-0.02, 6.82, 30.81], [-2.11, 5.76, 30.61], [-2.11, 9.43, 29.96], [-0.02, 6.2, 28.36], [-2.26, 4.86, 28.51], [2.11, 9.32, 46.41], [4.25, 8.46, 46.3], [2.13, 5.1, 45.45], [2.11, 8.64, 44.38], [4.25, 7.56, 44.19], [-2.17, 10.22, 42.65], [-2.16, 2.43, 42.42], [2.11, 5.99, 41.45], [-2.17, 9.64, 40.47], [4.25, 8.64, 40.15], [4.24, 4.57, 38.84], [2.11, 3.56, 38.52], [2.11, 7.19, 37.53], [-2.17, 10.84, 36.55], [2.11, 3.12, 36.23], [4.24, 5.76, 34.92], [2.11, 4.76, 34.6], [2.11, 8.39, 33.61], [4.23, 5.3, 32.63], [2.1, 4.2, 32.36], [4.2, 6.82, 30.82], [2.06, 5.76, 30.61], [2.05, 9.44, 29.97], [4.19, 5.95, 28.66], [2.21, 4.85, 28.51]], "largest_force_eV_per_A": 0.024}, "notes_on_the_results": {"warnings": ["The slab of Th₂N₂Te carries a field, by which its levels are put 0.20 eV higher at the interface than in its middle. The values are less sure for that.", "In the slab of Th₂N₂Te, the elements' potentials have shifted from the bulk's by amounts that differ by 0.27 eV, and their mean places its edges.", "In r²SCAN's narrower gaps the two crystals' bands overlap, so charge that passes between them may make the offsets too small."]}, "run_times": ["structure search with the learned potential PET-MAD and D3 (219 atoms): 816 s on 16 vCPUs (AMD EPYC).", "r²SCAN+rVV10 potentials and edges of a bulk crystal in our DFT code, 2 runs (5 to 6 atoms): 4 to 6 s each on 16 vCPUs (AMD EPYC, Intel Xeon).", "HSE06 band edges of a bulk crystal in our DFT code, 2 runs (5 to 6 atoms): 5 to 9 s each on 16 vCPUs (AMD EPYC).", "r²SCAN+rVV10 relaxation of a slab in our DFT code, 3 runs (75 to 219 atoms): 66 to 586 s each on 16 vCPUs (AMD EPYC).", "r²SCAN+rVV10 single point of a slab in our DFT code, 3 runs (75 to 219 atoms): 17 to 244 s each on 16 vCPUs (AMD EPYC)."]}